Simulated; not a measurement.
{"material": "I4₁md NbAs(103) on R-3m KNdS₂(10-14)", "family": "metals on semiconductors and insulators", "design": {"substrate": "KNdS2", "film": "NbAs", "fit": 1}, "method": "One abrupt interface between two stoichiometric slabs in vacuum, at 0 K, with the film strained to the substrate. Indices are on the axes of each space group's standard setting. Each crystal was relaxed beforehand in r²SCAN+rVV10 in VASP. The learned potential PET-MAD ranked its faces and endings, and with D3 chose the arrangement, and but for magnetic metals and some other magnets set the film's thinning and inner displacements and each slab's far face, which DFT holds as they are. r²SCAN+rVV10 in our DFT code (PAW, 480 eV, dipole correction) relaxed up to 6 Å on each side of the interface, and the same atoms of each slab alone, for up to three pairs of endings. The values are those of the pair with the highest work of separation less the cost of its two cuts, which is the potential's less what the bare slabs gain in DFT. Band edges are those of the unstrained bulk crystals in HSE06, plus any spin–orbit shift from r²SCAN in VASP, lined up by the atoms' potentials in each slab's middle, and followed to the interface along any field there.", "check_against_measurements": {"summary": "The barriers were compared with published measurements on 249 pairs, whatever face was measured and with a pair's two barriers related by its measured gap, and were 0.45 eV off for electrons and 0.53 for holes (root mean square), with the largest misses on wide gaps. Their differences between two substrates under one metal beat predicting none, though for electrons only narrowly without the gaps of over 5 eV, but those between two metals on one substrate didn't: they were 0.44 eV off against 0.38, though 70% of those measured at 0.2 eV or more had the right sign. The works were compared with those of 62 pairs, mostly from liquid drops on ceramics or glass and then raised by 28% (the median by which the solid metals' calculated surface energies exceed their liquids' measured surface tensions), and were 0.76 J/m² too high on average, most of all on nitrides, SiC and diamond, and their differences were worse than predicting none (1.04 against 0.54 J/m²). The dipole is unchecked. Where two metals' barriers were calculated to differ by 0.65 eV or more, the measured difference was typically a third of that, so a ranking of metals is the calculation's, and may not hold in real contacts. The 25 electron barriers that were calculated at 0.6 eV or less, with 1.5 eV or more for holes, were 0.5 eV too low on average. About a fifth of the library was added after this comparison: most of its magnets, ordered alloys and semimetals, every crystal of over 24 atoms, and those with Pr, Nd or a noble gas. Eleven electron barriers with those metals, seven of them Cr's, were then 0.77 eV off, or 0.43 without Cr on BN, which was 2.2 eV too low. Three more were stopped unfinished.", "properties": {"electron barrier": {"bar": "missed, with an error in a change of substrate of 0.63 eV, against a bar of 0.40 and 1.31 for predicting no change", "least_change_taken_as_resolved": "0.65 eV"}, "hole barrier": {"bar": "missed, with an error in a change of substrate of 0.80 eV, against a bar of 0.40 and 1.71 for predicting no change", "least_change_taken_as_resolved": "0.8 eV"}}, "failed": {"a barrier's change between two metals on one substrate": "an error of 0.44 eV, against a bar of 0.40 and 0.38 for predicting no change", "work of separation": "an error in a change of 1.04 J/m², against a bar of 0.45 and 0.54 for predicting no change"}}, "known_limit": "Against measurements of liquid metals on crystals with a gap, this method's works of separation did worse than predicting no change. They are those of ideal, clean faces, and can be many times the measured ones, above all on diamond, SiC and nitrides.", "warnings": ["The 4f electrons of Nd are held in the core, as for a trivalent atom, by pslibrary's PAW files with an added f projector that was set by agreement with VASP.", "In real KNdS₂, 4f levels can lie inside this gap, which may then be narrower, and neither code has them.", "Nothing tests how far the two crystals would react in time, or whether this interface could be grown. Other faces, endings or oxygen contents can give very different values."], "caution": "Some of these results are doubtful; see the notes after them.", "substrate": {"formula": "KNdS2", "space_group": "R-3m", "lattice_lengths_A": [4.172, 4.172, 21.868], "face": "(10-14)", "cells_in_the_ending": 1, "outer_planes_before_relaxing": "KNdS, S at 0.3 Å", "on_the_relaxed_bare_face": "each element's outermost atom lies at a depth of 0.0 Å for K, 0.0 Å for S and 0.3 Å for Nd", "hse06_gap_eV": 3.07, "r2scan_rvv10_gap_without_spin_orbit_coupling_eV": 2.53, "spin_orbit_coupling_included": true, "bare_ionisation_energy_eV": 5.38, "bare_electron_affinity_eV": 2.31}, "film": {"formula": "NbAs", "space_group": "I4_1md", "lattice_lengths_A": [3.454, 3.454, 11.718], "face": "(103)", "cells_in_the_ending": 1, "outer_planes_before_relaxing": "As, NbAs at 0.7 Å, Nb at 1.3 Å, As at 2.6 Å", "on_the_relaxed_bare_face": "each element's outermost atom lies at a depth of 0.0 Å for As and 0.8 Å for Nb", "note": "The lattice lengths are the unstrained crystal's, and the bare levels the strained film's.", "bare_work_function_eV": 4.93}, "fit": "5 cells of NbAs(103) on 4 of KNdS₂(10-14), with [3-1-1] along [1-210], in 145.8 Å² and 196 atoms; the film is strained by +4.8% and +3.0% in the plane and −2.3% along its normal", "values": {"electron_barrier_eV": 1.04, "hole_barrier_eV": 2.03, "work_of_separation_J_per_m2": 0.57, "shortest_distance_across_A": 2.68, "interface_dipole_eV": 1.58}, "standard_errors": {}, "definitions": {"electron_barrier_eV": "The substrate's conduction edge less the Fermi level.", "hole_barrier_eV": "The Fermi level less the substrate's valence edge.", "work_of_separation_J_per_m2": "The energy to part the interface into two relaxed slabs, with the film still strained.", "shortest_distance_across_A": "The shortest distance between an atom of the substrate and one of the film.", "interface_dipole_eV": "How far joining raises the film's levels against the substrate's, from where a common vacuum level puts them."}, "search": ["the learned potential PET-MAD, with D3's dispersion, relaxed 32 placings, and has a work of separation of 0.75 J/m² for this one", "KNdS₂ ends, before relaxing and in one cell of its face, in KNdS, S at 0.3 Å", "NbAs ends, before relaxing and in one cell of its face, in As, NbAs at 0.7 Å, Nb at 1.3 Å, As at 2.6 Å", "the potential has no spin, and was given La in place of Nd"], "other_endings": [], "bonding": "shortest distance across 2.68 Å (Nb–S, the film's atom first); contacts within 1.17 times their covalent radii and 0.7 Å of both atoms' shortest: Nb–S 2.7 per nm² at 2.68–2.73 Å, As–Nd 4.1 per nm² at 3.01–3.63 Å, As–K 4.8 per nm² at 3.24–3.73 Å, Nb–K 0.7 per nm² at 3.69 Å", "structure": {"cell_A": [[-8.344, 0.0, 0.0], [-4.172, -17.475, 0.0], [0.0, 0.0, 43.2]], "symbols": "S K Nd S S K Nd S S K Nd S S K Nd S S K Nd S S K Nd S S K Nd S S K Nd S S K Nd S S K Nd S S K Nd S S K Nd S S K Nd S S K Nd S S K Nd S S K Nd S S K Nd S S K Nd S S K Nd S S K Nd S S K Nd S S K Nd S S K Nd S S K Nd S Nb Nb As As Nb Nb As As Nb Nb As As Nb Nb As As Nb Nb As As Nb Nb As As Nb Nb As As Nb Nb As As Nb Nb As As Nb Nb As As Nb Nb As As Nb Nb As As Nb Nb As As Nb Nb As As Nb Nb As As Nb Nb As As Nb Nb As As Nb Nb As As Nb Nb As As Nb Nb As As Nb Nb As As Nb Nb As As Nb Nb As As Nb Nb As As Nb Nb As As", "substrate_atoms": 96, "positions_from_the_learned_potential_A": [[-8.34, -7.69, 7.12], [-6.25, -1.36, 7.18], [-6.26, -5.84, 7.38], [-8.34, -3.82, 7.42], [-6.26, -5.67, 10.19], [-8.34, -8.06, 10.3], [-8.35, -3.65, 10.29], [-6.26, -1.69, 10.44], [-8.34, -3.55, 13.22], [-6.26, -5.98, 13.38], [-6.26, -1.61, 13.38], [-8.34, -8.4, 13.53], [-6.26, -1.56, 16.23], [-8.34, -3.98, 16.39], [-8.34, -8.35, 16.39], [-6.26, -6.41, 16.55], [-8.39, -8.27, 19.31], [-6.23, -1.95, 19.4], [-6.28, -6.26, 19.48], [-8.46, -4.32, 19.56], [-6.46, -6.2, 22.26], [-8.15, -8.76, 22.41], [-8.48, -4.17, 22.46], [-6.44, -2.32, 22.4], [-4.17, -7.69, 7.12], [-2.08, -1.36, 7.18], [-2.09, -5.84, 7.38], [-4.17, -3.82, 7.42], [-2.09, -5.67, 10.19], [-4.17, -8.06, 10.3], [-4.17, -3.65, 10.29], [-2.09, -1.69, 10.44], [-4.17, -3.55, 13.22], [-2.09, -5.98, 13.38], [-2.09, -1.61, 13.38], [-4.17, -8.4, 13.53], [-2.09, -1.56, 16.23], [-4.17, -3.98, 16.39], [-4.17, -8.35, 16.39], [-2.09, -6.41, 16.55], [-4.18, -8.27, 19.35], [-2.15, -1.89, 19.58], [-2.15, -6.31, 19.52], [-4.16, -4.35, 19.79], [-2.2, -6.14, 22.91], [-4.26, -8.5, 22.76], [-4.48, -4.26, 22.93], [-2.44, -2.3, 23.05], [-8.34, -16.42, 7.12], [-6.25, -10.1, 7.18], [-6.26, -14.58, 7.38], [-8.34, -12.56, 7.42], [-6.26, -14.41, 10.19], [-8.34, -16.8, 10.3], [-8.35, -12.39, 10.29], [-6.26, -10.43, 10.44], [-8.34, -12.29, 13.22], [-6.26, -14.71, 13.38], [-6.26, -10.35, 13.38], [-8.34, -17.14, 13.53], [-6.26, -10.3, 16.23], [-8.34, -12.72, 16.39], [-8.34, -17.09, 16.39], [-6.26, -15.14, 16.55], [-8.31, -17.01, 19.29], [-6.19, -10.69, 19.38], [-6.19, -15.01, 19.4], [-8.31, -13.0, 19.6], [-6.15, -15.09, 22.17], [-8.49, -17.41, 22.54], [-8.08, -13.05, 22.46], [-6.0, -11.12, 22.37], [-4.17, -16.42, 7.12], [-10.43, -10.1, 7.18], [-10.43, -14.58, 7.38], [-4.17, -12.56, 7.42], [-10.43, -14.41, 10.19], [-4.17, -16.8, 10.3], [-4.17, -12.39, 10.29], [-10.43, -10.43, 10.44], [-4.17, -12.29, 13.22], [-10.43, -14.71, 13.38], [-10.43, -10.35, 13.38], [-4.17, -17.14, 13.53], [-10.43, -10.3, 16.23], [-4.17, -12.72, 16.39], [-4.17, -17.09, 16.39], [-10.43, -15.14, 16.55], [-4.14, -17.03, 19.28], [-10.44, -10.67, 19.43], [-10.4, -15.02, 19.47], [-4.09, -13.05, 19.7], [-10.3, -14.87, 22.29], [-12.39, -17.33, 22.51], [-4.15, -13.14, 22.78], [-9.82, -11.15, 23.86], [-5.14, -17.46, 35.83], [-4.54, -0.81, 35.64], [-7.0, -1.3, 36.08], [-2.35, -2.15, 35.43], [-11.36, -16.98, 33.98], [-2.18, -0.27, 33.4], [-4.88, -0.83, 33.21], [-8.27, -1.6, 32.71], [-9.06, -16.48, 31.36], [-4.12, -17.24, 30.81], [-2.58, -0.33, 30.74], [-6.01, -1.1, 30.18], [-1.74, -2.0, 28.84], [-10.16, -16.73, 28.24], [-4.45, -17.29, 28.24], [-3.71, -0.65, 27.64], [-7.79, -1.44, 26.33], [-2.79, -2.25, 25.67], [-10.46, -16.77, 25.64], [-1.51, -0.01, 25.28], [-5.97, -13.97, 35.83], [-9.54, -14.79, 35.64], [-3.66, -15.28, 36.08], [-7.36, -16.13, 35.43], [-3.85, -13.49, 33.98], [-7.19, -14.25, 33.4], [-9.89, -14.81, 33.21], [-4.93, -15.58, 32.71], [-9.89, -12.98, 31.36], [-4.95, -13.74, 30.81], [-7.59, -14.31, 30.74], [-11.02, -15.08, 30.18], [-6.79, -15.97, 28.84], [-11.04, -13.23, 28.26], [-5.31, -13.81, 28.25], [-8.76, -14.51, 27.7], [-4.47, -15.47, 26.36], [-7.83, -16.16, 25.97], [-11.38, -13.35, 25.68], [-6.55, -13.96, 25.18], [-6.8, -10.47, 35.83], [-10.38, -11.3, 35.64], [-4.5, -11.78, 36.08], [-8.19, -12.64, 35.43], [-4.68, -9.99, 33.98], [-8.02, -10.76, 33.4], [-10.72, -11.32, 33.21], [-5.76, -12.09, 32.71], [-2.38, -9.49, 31.36], [-5.79, -10.25, 30.81], [-8.42, -10.81, 30.74], [-3.51, -11.59, 30.18], [-7.6, -12.45, 28.87], [-3.51, -9.73, 28.25], [-6.13, -10.28, 28.26], [-9.59, -11.06, 27.74], [-5.3, -11.96, 26.39], [-8.72, -12.57, 25.84], [-3.88, -9.79, 25.7], [-7.21, -10.53, 25.4], [-7.64, -6.98, 35.83], [-2.87, -7.8, 35.64], [-5.33, -8.29, 36.08], [-9.02, -9.14, 35.43], [-5.52, -6.5, 33.98], [-8.86, -7.26, 33.4], [-3.21, -7.82, 33.21], [-6.6, -8.59, 32.71], [-3.22, -5.99, 31.36], [-6.62, -6.75, 30.81], [-9.26, -7.32, 30.74], [-4.34, -8.09, 30.18], [-8.45, -8.96, 28.85], [-4.33, -6.24, 28.22], [-6.96, -6.79, 28.26], [-2.06, -7.56, 27.6], [-6.13, -8.43, 26.38], [-9.51, -9.37, 25.79], [-4.68, -6.3, 25.61], [-8.17, -7.17, 25.27], [-8.47, -3.48, 35.83], [-3.7, -4.31, 35.64], [-6.17, -4.79, 36.08], [-1.51, -5.65, 35.43], [-6.35, -3.0, 33.98], [-1.35, -3.77, 33.4], [-4.05, -4.33, 33.21], [-7.43, -5.1, 32.71], [-4.05, -2.5, 31.36], [-7.46, -3.26, 30.81], [-1.75, -3.82, 30.74], [-5.18, -4.6, 30.18], [-9.27, -5.48, 28.84], [-5.16, -2.78, 28.24], [-7.77, -3.31, 28.23], [-2.86, -4.1, 27.57], [-6.93, -5.0, 26.34], [-2.01, -5.78, 25.62], [-5.48, -2.82, 25.65], [-8.91, -3.62, 25.36]], "relaxed_positions_A": [[-8.34, -7.69, 7.12], [-6.25, -1.36, 7.18], [-6.26, -5.84, 7.38], [-8.34, -3.82, 7.42], [-6.26, -5.67, 10.19], [-8.34, -8.06, 10.3], [-8.35, -3.65, 10.29], [-6.26, -1.69, 10.44], [-8.34, -3.55, 13.22], [-6.26, -5.98, 13.38], [-6.26, -1.61, 13.38], [-8.34, -8.4, 13.53], [-6.26, -1.56, 16.23], [-8.34, -3.98, 16.39], [-8.34, -8.35, 16.39], [-6.26, -6.41, 16.55], [-8.39, -8.27, 19.26], [-6.23, -1.98, 19.37], [-6.27, -6.28, 19.44], [-8.46, -4.37, 19.51], [-6.48, -6.22, 22.21], [-8.2, -8.78, 22.32], [-8.48, -4.22, 22.33], [-6.46, -2.39, 22.38], [-4.17, -7.69, 7.12], [-2.08, -1.36, 7.18], [-2.09, -5.84, 7.38], [-4.17, -3.82, 7.42], [-2.09, -5.67, 10.19], [-4.17, -8.06, 10.3], [-4.17, -3.65, 10.29], [-2.09, -1.69, 10.44], [-4.17, -3.55, 13.22], [-2.09, -5.98, 13.38], [-2.09, -1.61, 13.38], [-4.17, -8.4, 13.53], [-2.09, -1.56, 16.23], [-4.17, -3.98, 16.39], [-4.17, -8.35, 16.39], [-2.09, -6.41, 16.55], [-4.19, -8.27, 19.3], [-2.15, -1.92, 19.54], [-2.15, -6.32, 19.4], [-4.17, -4.42, 19.78], [-2.18, -6.17, 22.83], [-4.3, -8.53, 22.67], [-4.47, -4.33, 22.87], [-2.43, -2.4, 22.92], [-8.34, -16.42, 7.12], [-6.25, -10.1, 7.18], [-6.26, -14.58, 7.38], [-8.34, -12.56, 7.42], [-6.26, -14.41, 10.19], [-8.34, -16.8, 10.3], [-8.35, -12.39, 10.29], [-6.26, -10.43, 10.44], [-8.34, -12.29, 13.22], [-6.26, -14.71, 13.38], [-6.26, -10.35, 13.38], [-8.34, -17.14, 13.53], [-6.26, -10.3, 16.23], [-8.34, -12.72, 16.39], [-8.34, -17.09, 16.39], [-6.26, -15.14, 16.55], [-8.3, -16.99, 19.25], [-6.19, -10.7, 19.35], [-6.18, -15.05, 19.35], [-8.29, -13.06, 19.54], [-6.11, -15.1, 22.12], [-8.49, -17.46, 22.5], [-8.06, -13.12, 22.33], [-5.99, -11.18, 22.36], [-4.17, -16.42, 7.12], [-10.43, -10.1, 7.18], [-10.43, -14.58, 7.38], [-4.17, -12.56, 7.42], [-10.43, -14.41, 10.19], [-4.17, -16.8, 10.3], [-4.17, -12.39, 10.29], [-10.43, -10.43, 10.44], [-4.17, -12.29, 13.22], [-10.43, -14.71, 13.38], [-10.43, -10.35, 13.38], [-4.17, -17.14, 13.53], [-10.43, -10.3, 16.23], [-4.17, -12.72, 16.39], [-4.17, -17.09, 16.39], [-10.43, -15.14, 16.55], [-4.13, -17.01, 19.24], [-10.44, -10.69, 19.39], [-10.39, -15.04, 19.42], [-4.08, -13.1, 19.66], [-10.26, -14.89, 22.2], [-12.38, -17.38, 22.42], [-4.13, -13.19, 22.62], [-9.79, -11.26, 23.74], [-5.15, -17.54, 35.75], [-4.55, -0.89, 35.56], [-7.02, -1.37, 36.0], [-2.36, -2.23, 35.35], [-11.37, -17.06, 33.91], [-2.2, -0.35, 33.32], [-4.9, -0.91, 33.13], [-8.28, -1.68, 32.63], [-9.08, -16.55, 31.29], [-4.13, -17.32, 30.73], [-2.6, -0.41, 30.66], [-6.03, -1.18, 30.1], [-1.75, -2.08, 28.75], [-10.19, -16.82, 28.18], [-4.46, -17.37, 28.15], [-3.71, -0.72, 27.56], [-7.76, -1.5, 26.23], [-2.8, -2.34, 25.58], [-10.48, -16.84, 25.58], [-1.55, -0.07, 25.17], [-5.99, -14.04, 35.75], [-9.56, -14.87, 35.56], [-3.68, -15.35, 36.0], [-7.37, -16.21, 35.35], [-3.86, -13.57, 33.91], [-7.2, -14.33, 33.32], [-9.91, -14.89, 33.13], [-4.94, -15.66, 32.63], [-9.91, -13.06, 31.29], [-4.97, -13.82, 30.73], [-7.6, -14.39, 30.66], [-11.03, -15.16, 30.1], [-6.79, -16.04, 28.76], [-11.06, -13.31, 28.19], [-5.33, -13.87, 28.16], [-8.79, -14.59, 27.65], [-4.49, -15.54, 26.28], [-7.83, -16.21, 25.9], [-11.37, -13.46, 25.57], [-6.61, -14.02, 25.13], [-6.82, -10.55, 35.75], [-10.39, -11.38, 35.56], [-4.51, -11.86, 36.0], [-8.21, -12.71, 35.35], [-4.7, -10.07, 33.91], [-8.04, -10.83, 33.32], [-10.74, -11.4, 33.13], [-5.78, -12.16, 32.63], [-2.4, -9.56, 31.29], [-5.8, -10.33, 30.73], [-8.44, -10.89, 30.66], [-3.52, -11.66, 30.1], [-7.61, -12.52, 28.79], [-3.54, -9.8, 28.19], [-6.14, -10.37, 28.17], [-9.6, -11.13, 27.68], [-5.24, -12.04, 26.27], [-8.76, -12.68, 25.79], [-3.86, -9.84, 25.61], [-7.22, -10.63, 25.26], [-7.65, -7.05, 35.75], [-2.88, -7.88, 35.56], [-5.35, -8.36, 36.0], [-9.04, -9.22, 35.35], [-5.53, -6.58, 33.91], [-8.87, -7.34, 33.32], [-3.23, -7.9, 33.13], [-6.61, -8.67, 32.63], [-3.23, -6.07, 31.29], [-6.64, -6.83, 30.73], [-9.27, -7.4, 30.66], [-4.36, -8.17, 30.1], [-8.45, -9.04, 28.77], [-4.34, -6.32, 28.15], [-6.97, -6.87, 28.17], [-2.06, -7.64, 27.51], [-6.1, -8.49, 26.29], [-9.52, -9.46, 25.72], [-4.68, -6.34, 25.53], [-8.17, -7.26, 25.19], [-8.49, -3.56, 35.75], [-3.72, -4.39, 35.56], [-6.18, -4.87, 36.0], [-1.53, -5.72, 35.35], [-6.37, -3.08, 33.91], [-1.36, -3.84, 33.32], [-4.06, -4.41, 33.13], [-7.45, -5.17, 32.63], [-4.07, -2.57, 31.29], [-7.47, -3.34, 30.73], [-1.76, -3.9, 30.66], [-5.19, -4.67, 30.1], [-9.28, -5.56, 28.75], [-5.16, -2.86, 28.16], [-7.79, -3.38, 28.15], [-2.87, -4.17, 27.5], [-6.93, -5.06, 26.24], [-2.01, -5.84, 25.53], [-5.48, -2.88, 25.56], [-8.92, -3.69, 25.26]], "largest_force_eV_per_A": 0.029}, "notes_on_the_results": {"warnings": ["The joined cell has rearranged, moving an atom of S in KNdS₂ by 1.3 Å, and another search could end elsewhere."]}, "run_times": ["structure search with the learned potential PET-MAD and D3 (196 atoms): 250 s on 16 vCPUs (AMD EPYC).", "r²SCAN+rVV10 potentials and edges of a bulk crystal in our DFT code (4 atoms): 8 s on 16 vCPUs (Intel Xeon).", "HSE06 band edges of a bulk crystal in our DFT code (4 atoms): 13 s on 16 vCPUs (AMD EPYC).", "r²SCAN+rVV10 relaxation of a slab in our DFT code, 3 runs (96 to 196 atoms): 89 to 1,276 s each on 16 vCPUs (Intel Xeon).", "r²SCAN+rVV10 single point of a slab in our DFT code, 3 runs (96 to 196 atoms): 68 to 751 s each on 16 vCPUs (Intel Xeon)."]}